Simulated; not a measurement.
{"title": "Native point defects in Mo3Si", "crystal": {"formula": "Mo3Si", "structure": "A15", "space group": "Pm-3n (223)", "r²SCAN conventional cell's edges in Å, and its angles": [4.884, 4.884, 4.884, 90.0, 90.0, 90.0]}, "method": "Plane-wave PAW DFT in our DFT code, in a periodic cell of 128 sites, at the perfect crystal's lattice at 0 K, with no spin–orbit coupling or zero-point energy. The learned potential PET-MAD proposed the starting structures, and gives none of the values. Structures and vibrations are r²SCAN's, without spin, with 0.25 eV of Gaussian smearing and k-points about 0.23 Å⁻¹ apart. Energies are single points on an interpolated mesh that is three times as fine, extrapolated from 0.15 eV of smearing to none, each with a search for lower electronic and magnetic states at 0.32 Å⁻¹. PBEsol and RPBE take those structures, scaled to their own volumes of the crystal. The smooth cutoff's middle is 450 eV in r²SCAN and 360 eV in the others. Each energy is corrected to zero pressure, by r²SCAN's stress and bulk modulus. The vibrations of 2 higher forms were run separately, in 21 minutes on an H100, and aren't among its listed runs.", "lab_check": "This method missed its lab check. The main method differed from the measured values of 12 energies of vacancies' formation and migration by 12% on average; 5 elements' activation energies of self-diffusion by 3% on average; 5 elements' diffusion coefficients at high temperatures by a factor of 6.9 on average (all too low); 7 tracers' activation energies in compounds by 27% on average (5 too high); and 4 tracers' diffusion coefficients in compounds by a factor of 110 on average (all too low). Those are in Al, Co, Cu, Mo, MoSi2, Ni2Si, Ni3Al, NiAl, TiAl and W, and we found no firm value for Ru, Rh or Ir. Only the compounds' tracers were outside our limits. Compounds were taken as exactly stoichiometric, though a slight excess of one element can move their energies by more than these misses.", "our_tests": "In r²SCAN, in five or six crystals of high symmetry, cells of over twice the size moved 24 single defects' formation energies by 2% on average (0.13 eV at most), and 10 vacancies' barriers by 2% (0.08 eV). One of those cells' 9 searches for an interstitial missed its lowest form, by 0.2 eV. Denser k-points moved such energies by under 1% on average, and prefactors by up to threefold. A second search, on another potential, repeated 20 of 20 defects' barriers, and VASP's single points differed on 13 by under 1% on average (0.04 eV at most). A search can still miss a lower form or route. ", "about": "Defects are dilute and in equilibrium, which a real film may be far from at 400 °C or less. All methods take their entropies from r²SCAN's classical harmonic vibrations, with any under 1.0 THz raised to that, and with an even thermal expansion to first order. Electrons' and spins' entropies are left out. A compound's formation energies are effective ones: the slope of the Arrhenius plot of a defect's number at 300 °C, at a fixed composition, which is about zero for the defect that holds an excess. An excess of either element is held in solution, though a real crystal may shed it as another phase. Lengths are in Å, volumes in Å³, charges in e and moments in μB. Bader charges are rough, and are left out where the program found their basins unstable.", "search": "Each unlike site's vacancy or antisite was shaken, and an extra atom was tried in the holes and as dumbbells. DFT relaxed the lowest few of each. A compound's vacancy may fall lower by taking in an atom of the other element, which isn't sought here.", "supercell": [[9.7678, 9.7678, 0.0], [9.7678, 0.0, 9.7678], [9.7678, 0.0, -9.7678]], "perfect crystal, in r²SCAN": {"Si": {"mean Bader charge": -0.62, "mean Bader volume": 14.5}, "Mo": {"mean Bader charge": 0.21, "mean Bader volume": 14.6}}, "sets of far-apart defects that keep the composition, eV": {"the vacancies of one formula unit": {"r²SCAN": 9.11, "PBEsol": 9.4, "RPBE": 8.34}, "one antisite of each kind": {"r²SCAN": 3.85, "PBEsol": 3.65, "RPBE": 3.42}, "Mo's vacancy and interstitial": {"r²SCAN": 9.91, "PBEsol": 9.88, "RPBE": 9.08}}, "defects": [{"defect": "Mo vacancy", "stoichiometric": {"effective formation energy, eV": {"r²SCAN": 2.03, "PBEsol": 2.13, "RPBE": 1.84}, "log10 of its share of the sites at 400 °C": {"r²SCAN": -14.4, "PBEsol": -15.2, "RPBE": -13.0}}, "0.2 at.% more Mo": {"effective formation energy, eV": {"r²SCAN": 2.51, "PBEsol": 2.58, "RPBE": 2.27}, "log10 of its share of the sites at 400 °C": {"r²SCAN": -16.9, "PBEsol": -17.5, "RPBE": -15.1}}, "0.2 at.% more Si": {"effective formation energy, eV": {"r²SCAN": 1.55, "PBEsol": 1.67, "RPBE": 1.41}, "log10 of its share of the sites at 400 °C": {"r²SCAN": -12.0, "PBEsol": -12.9, "RPBE": -10.9}}, "r²SCAN relaxation volume": -6.0, "in r²SCAN": {"parts": [{"part": "Mo vacancy", "neighbours": {"Mo": "2 at 2.25, 8 at 3.00", "Si": "4 at 2.68"}, "neighbours in the perfect cell": {"Mo": "2 at 2.44, 8 at 2.99", "Si": "4 at 2.73"}, "neighbours' mean Bader charges": {"Mo": 0.22, "Si": -0.62}}]}, "structure": {"elements, in order": "Si32Mo95", "positions": [[12.1711, 2.442, -7.3667], [0.0003, 0.0384, 0.0404], [7.3439, 2.4419, -2.4688], [4.8841, -0.0009, -4.8847], [7.334, 2.4419, 2.4459], [4.8838, -0.0006, 0.0014], [17.1156, 2.4418, -2.4234], [4.8835, -0.0009, 4.8831], [17.0932, 7.3261, -7.3276], [4.8837, 4.8845, 0.0014], [12.1917, 2.442, -2.4688], [9.7677, 0.022, -4.9025], [12.2016, 2.442, 2.4461], [9.7677, 0.0081, -0.0041], [12.1878, 2.4421, 7.3444], [9.7678, 0.018, 4.9106], [12.2107, 7.3261, -2.4413], [9.7678, 4.862, -4.9023], [12.2104, 7.3262, 2.4403], [9.7678, 4.8758, -0.0042], [21.9785, 7.3257, -2.4413], [9.7679, 4.8659, 4.9106], [17.1324, 2.4416, 2.4015], [14.652, -0.0005, 0.0015], [17.0929, 7.3255, -2.4413], [14.6516, 4.8848, -4.8847], [17.0931, 7.3256, 2.4401], [14.6521, 4.8843, 0.0015], [17.0929, 7.326, 7.3265], [14.652, 4.8848, 4.8831], [21.9783, 7.3256, 2.4403], [19.5358, 4.8452, 0.0408], [9.7678, 2.4422, -6.2998], [21.9857, 3.6593, -0.0081], [2.4499, 1.2248, -0.0082], [3.6682, -0.0007, 2.4383], [10.9848, -0.0075, -7.318], [14.65, 2.4419, 6.1012], [4.8974, 2.442, -1.2224], [17.0879, 3.6669, 4.8602], [7.3201, 1.2169, -4.9077], [8.5477, 0.0045, -2.4544], [6.1071, 0.0029, -2.4427], [4.8898, 2.442, 1.2155], [14.6509, 2.4419, -6.1068], [7.3296, 3.6603, -0.006], [7.3296, 1.2237, -0.006], [8.5495, 0.0037, 2.4478], [6.1082, 0.002, 2.4435], [14.6535, 2.4419, -3.6667], [14.6383, 2.4419, -1.2224], [17.0983, 3.662, -4.8715], [7.3304, 1.2218, 4.8963], [8.5428, -0.0058, 7.3497], [15.871, 0.0006, -2.4413], [24.4197, 7.3259, 1.2208], [14.6519, 7.3258, -6.1046], [26.8609, 8.5414, 0.0035], [7.3279, 6.1017, -0.0017], [8.5496, 4.8801, 2.4477], [15.8762, 4.8818, -7.3243], [9.7678, 2.4419, -3.7833], [9.7678, 2.442, -1.2559], [12.2157, 3.667, -4.9077], [12.2155, 1.2171, -4.9077], [13.4284, 0.0029, -2.4426], [10.9878, 0.0045, -2.4544], [9.7678, 2.442, 1.2211], [9.7678, 2.442, 3.6981], [12.2061, 3.6603, -0.0059], [12.2059, 1.2238, -0.0059], [13.4274, 0.0021, 2.4436], [10.9861, 0.0038, 2.4478], [9.7678, 2.4419, 6.2254], [19.5357, 2.4417, -1.0259], [12.2052, 3.6622, 4.8964], [12.2052, 1.222, 4.8964], [3.6644, 0.0006, -2.4413], [10.9927, -0.0058, 7.3495], [19.5357, 7.3241, 6.1084], [9.7679, 7.3267, -1.2193], [21.9747, 8.5492, 4.8844], [12.2092, 6.1066, -4.8847], [13.4287, 4.881, -2.4426], [10.9881, 4.8794, -2.4544], [9.7679, 7.32, 1.2263], [19.5356, 7.3124, -6.1036], [12.2106, 8.5415, 0.0035], [12.2079, 6.1016, -0.0016], [13.4276, 4.8819, 2.4435], [10.9862, 4.8802, 2.4478], [19.5357, 7.3276, -3.6593], [19.5357, 7.3249, -1.2191], [21.9769, 8.5454, -4.8848], [12.2069, 6.1028, 4.8844], [13.4325, 4.8834, 7.3265], [20.7607, 4.8897, -2.4181], [14.6458, 2.4419, 1.2156], [14.6525, 2.4419, 3.6611], [17.086, 3.6587, -0.008], [17.0863, 1.2244, -0.0077], [8.5504, -0.0076, -7.3182], [15.8672, -0.0009, 2.4383], [14.6518, 7.3258, -3.6631], [14.6519, 7.3258, -1.2217], [17.0944, 8.5452, -4.8847], [17.0967, 6.1026, -4.8833], [18.3109, 4.8896, -2.418], [15.8713, 4.8831, -2.4411], [14.6518, 7.3259, 1.2208], [14.6518, 7.3259, 3.6633], [17.0958, 8.55, -0.0017], [17.0931, 6.1099, 0.0036], [18.3186, 4.8913, 2.4501], [15.8675, 4.8844, 2.4383], [14.6517, 7.3259, 6.1047], [24.4197, 7.326, -1.2217], [17.0966, 8.549, 4.8844], [17.0944, 6.1065, 4.8831], [8.5479, 4.8794, -2.4545], [15.875, 4.881, 7.3252], [19.5357, 7.3316, 1.2263], [19.5357, 7.3393, 3.6641], [21.9755, 8.5503, -0.0016], [21.9784, 6.1105, 0.0035], [13.4364, 4.8846, -7.3295], [20.7532, 4.8915, 2.4502]]}}, {"defect": "Si vacancy", "stoichiometric": {"effective formation energy, eV": {"r²SCAN": 3.02, "PBEsol": 3.02, "RPBE": 2.82}, "log10 of its share of the sites at 400 °C": {"r²SCAN": -22.1, "PBEsol": -22.0, "RPBE": -20.5}}, "0.2 at.% more Mo": {"effective formation energy, eV": {"r²SCAN": 1.58, "PBEsol": 1.65, "RPBE": 1.53}, "log10 of its share of the sites at 400 °C": {"r²SCAN": -14.6, "PBEsol": -15.1, "RPBE": -14.3}}, "0.2 at.% more Si": {"effective formation energy, eV": {"r²SCAN": 4.47, "PBEsol": 4.38, "RPBE": 4.1}, "log10 of its share of the sites at 400 °C": {"r²SCAN": -29.5, "PBEsol": -28.9, "RPBE": -26.8}}, "r²SCAN relaxation volume": -4.1, "in r²SCAN": {"parts": [{"part": "Si vacancy", "neighbours": {"Mo": "12 at 2.70"}, "neighbours in the perfect cell": {"Mo": "12 at 2.73"}, "neighbours' mean Bader charges": {"Mo": 0.15}}]}, "structure": {"elements, in order": "Si31Mo96", "positions": [[0.0025, 0.0025, 0.0024], [7.3259, 2.4419, -2.442], [4.8858, -0.0019, -4.8821], [7.3044, 2.4419, 2.4419], [4.8815, 0.0025, 0.0024], [17.0938, 2.4419, -2.442], [4.8816, 0.0023, 4.8814], [17.0937, 7.3259, -7.326], [4.8814, 4.8815, 0.0025], [12.2099, 2.4419, -2.4634], [9.7704, 0.0024, -4.8865], [12.2098, 2.4419, 2.4419], [9.7661, -0.0017, -0.0019], [12.2098, 2.4419, 7.3474], [9.7661, -0.0019, 4.8856], [12.2099, 7.3258, -2.442], [9.7703, 4.8814, -4.8864], [12.2098, 7.3473, 2.4419], [9.766, 4.8857, -0.0019], [21.9777, 7.3259, -2.4421], [9.766, 4.8856, 4.8857], [17.1152, 2.4419, 2.4419], [14.6536, -0.0018, -0.0018], [17.0937, 7.3259, -2.442], [14.6493, 4.8814, -4.8864], [17.0938, 7.3259, 2.4419], [14.6535, 4.8857, -0.0018], [17.0938, 7.3259, 7.3258], [14.6535, 4.8856, 4.8857], [21.9777, 7.3045, 2.4419], [19.5381, 4.8816, 0.0024], [19.5618, 2.4421, 1.2333], [9.7941, 2.442, -6.1175], [21.9776, 3.6507, 0.0264], [2.4419, 1.2337, 0.0264], [3.6507, 0.0261, 2.4419], [11.0016, 0.0263, -7.326], [14.6493, 2.4419, 6.11], [4.8833, 2.442, -1.209], [17.0939, 3.6615, 4.8833], [7.3262, 1.2223, -4.8845], [8.5467, 0.0008, -2.4418], [6.1052, 0.0008, -2.4423], [4.8576, 2.4419, 1.2336], [14.6255, 2.4419, -6.1173], [7.3257, 3.6616, 0.0005], [7.3258, 1.2224, 0.0005], [8.5422, 0.0025, 2.4419], [6.0934, 0.0006, 2.4419], [14.6512, 2.4419, -3.6746], [14.6493, 2.442, -1.2257], [17.0935, 3.6615, -4.8845], [7.3258, 1.2223, 4.8833], [8.5467, 0.0008, 7.3255], [15.8731, 0.0008, -2.4417], [24.4191, 7.3258, 1.2222], [14.6513, 7.3257, -6.1064], [26.8613, 8.5467, 0.0008], [7.3261, 6.1052, 0.0008], [8.5417, 4.8814, 2.4419], [15.8608, 4.8833, -7.3259], [9.7685, 2.4419, -3.6749], [9.7704, 2.442, -1.2261], [12.2098, 3.6503, -4.91], [12.21, 1.2332, -4.91], [13.4295, 0.0005, -2.4422], [10.9902, 0.0005, -2.4422], [9.7673, 2.442, 1.2197], [9.7673, 2.4419, 3.6637], [12.2098, 3.6641, -0.0005], [12.2099, 1.2201, -0.0005], [13.4321, -0.0005, 2.4419], [10.9881, -0.0005, 2.4419], [9.7704, 2.4419, 6.1095], [19.5363, 2.442, -1.2094], [12.2098, 3.6636, 4.8845], [12.2098, 1.2196, 4.8844], [3.6616, 0.0005, -2.4418], [10.9903, 0.0005, 7.326], [19.5366, 7.3261, 6.1051], [9.7687, 7.3256, -1.2212], [21.9777, 8.5417, 4.8813], [12.2098, 6.0929, -4.8846], [13.4295, 4.8833, -2.4421], [10.9902, 4.8833, -2.4421], [9.7684, 7.3261, 1.2223], [19.5362, 7.326, -6.1063], [12.2098, 8.5588, 0.0006], [12.2098, 6.11, 0.0025], [13.4316, 4.8844, 2.442], [10.9875, 4.8844, 2.4419], [19.5365, 7.3256, -3.6628], [19.5365, 7.3262, -1.2213], [21.9777, 8.5584, -4.8846], [12.2098, 6.1094, 4.8814], [13.4294, 4.8833, 7.3261], [20.7581, 4.8833, -2.4418], [14.6523, 2.442, 1.2201], [14.6523, 2.4419, 3.6642], [17.0938, 3.6616, 0.0005], [17.0939, 1.2224, 0.0005], [8.5588, 0.0006, -7.3259], [15.8779, 0.0025, 2.4419], [14.651, 7.3261, -3.6629], [14.6509, 7.3256, -1.2213], [17.0935, 8.5466, -4.8848], [17.094, 6.1051, -4.8848], [18.3145, 4.8831, -2.4423], [15.873, 4.8831, -2.4417], [14.6512, 7.326, 1.2223], [14.6512, 7.3259, 3.6615], [17.0941, 8.5467, 0.0008], [17.0934, 6.1052, 0.0008], [18.3263, 4.8833, 2.442], [15.8774, 4.8814, 2.442], [14.651, 7.3256, 6.105], [24.4188, 7.3262, -1.2213], [17.0941, 8.5466, 4.883], [17.0934, 6.1051, 4.8831], [8.5467, 4.8831, -2.4417], [15.873, 4.883, 7.3256], [19.5363, 7.3258, 1.2223], [19.5363, 7.3257, 3.6615], [21.9777, 8.5422, 0.0024], [21.9776, 6.0934, 0.0005], [13.4181, 4.8577, -7.3258], [20.769, 4.8578, 2.4419]]}}, {"defect": "Mo on Si's site", "stoichiometric": {"effective formation energy, eV": {"r²SCAN": 1.92, "PBEsol": 1.83, "RPBE": 1.71}, "log10 of its share of the sites at 400 °C": {"r²SCAN": -12.6, "PBEsol": -11.9, "RPBE": -11.0}}, "0.2 at.% more Mo": {"effective formation energy, eV": {"r²SCAN": 0.0, "PBEsol": 0.0, "RPBE": 0.0}, "log10 of its share of the sites at 400 °C": {"r²SCAN": -2.7, "PBEsol": -2.7, "RPBE": -2.7}}, "0.2 at.% more Si": {"effective formation energy, eV": {"r²SCAN": 3.85, "PBEsol": 3.65, "RPBE": 3.42}, "log10 of its share of the sites at 400 °C": {"r²SCAN": -22.5, "PBEsol": -21.1, "RPBE": -19.4}}, "r²SCAN relaxation volume": 6.0, "in r²SCAN": {"parts": [{"part": "Mo on Si's site", "neighbours": {"Mo": "12 at 2.77"}, "Bader charge": -0.03, "Bader volume": 15.1}]}, "structure": {"elements, in order": "Si31Mo97", "positions": [[-0.0045, -0.0051, -0.0045], [7.3261, 2.4419, -2.4421], [4.8812, 0.0029, -4.887], [7.3389, 2.4421, 2.442], [4.8885, -0.0046, -0.0048], [17.0934, 2.4419, -2.442], [4.8889, -0.0043, 4.8885], [17.0936, 7.326, -7.3258], [4.8884, 4.8885, -0.0043], [12.2095, 2.4423, -2.429], [9.7629, -0.0041, -4.8797], [12.21, 2.4419, 2.4421], [9.771, 0.003, 0.0029], [12.2101, 2.4419, 7.3132], [9.7709, 0.0027, 4.8807], [12.2098, 7.326, -2.4419], [9.7634, 4.8882, -4.879], [12.2092, 7.3129, 2.4421], [9.771, 4.881, 0.0031], [21.9776, 7.3256, -2.4417], [9.7707, 4.8809, 4.8808], [17.0812, 2.4417, 2.4426], [14.6488, 0.003, 0.0031], [17.0938, 7.3259, -2.4421], [14.6564, 4.8884, -4.8795], [17.0936, 7.3258, 2.4419], [14.6487, 4.8809, 0.0031], [17.0938, 7.3259, 7.3258], [14.6488, 4.8807, 4.8811], [21.9778, 7.3387, 2.442], [19.5312, 4.8891, -0.0045], [19.4992, 2.4424, 1.2111], [9.732, 2.4422, -6.0955], [21.9774, 3.6726, -0.0359], [2.4419, 1.2115, -0.0352], [3.673, -0.037, 2.4421], [10.9797, -0.0357, -7.3257], [14.6459, 2.442, 6.1053], [4.8777, 2.442, -1.2206], [17.0858, 3.6656, 4.8902], [7.3179, 1.2186, -4.8776], [8.546, -0.0015, -2.4405], [6.1058, -0.0015, -2.4437], [4.9202, 2.4418, 1.2118], [14.6887, 2.4418, -6.0948], [7.3338, 3.6654, -0.0063], [7.3337, 1.2185, -0.0066], [8.5467, 0.0061, 2.4418], [6.1051, 0.006, 2.4419], [14.6457, 2.442, -3.6627], [14.6456, 2.4418, -1.2209], [17.1018, 3.6654, -4.8776], [7.3342, 1.2185, 4.89], [8.5461, -0.0015, 7.3241], [15.8737, -0.0016, -2.4404], [24.4259, 7.3336, 1.2183], [14.6581, 7.3338, -6.1025], [26.8599, 8.5459, -0.0016], [7.3275, 6.1058, -0.0014], [8.5467, 4.8779, 2.442], [15.8725, 4.8778, -7.326], [9.7737, 2.4418, -3.6632], [9.7739, 2.442, -1.2209], [12.21, 3.6722, -4.8475], [12.2102, 1.2109, -4.8468], [13.4332, -0.0063, -2.4339], [10.9864, -0.0062, -2.4341], [9.7697, 2.442, 1.2207], [9.77, 2.4418, 3.6634], [12.21, 3.6631, 0.0023], [12.2099, 1.221, 0.002], [13.431, 0.0019, 2.4419], [10.9887, 0.0019, 2.442], [9.7738, 2.4419, 6.1049], [19.5418, 2.442, -1.2212], [12.2098, 3.6633, 4.8823], [12.21, 1.2203, 4.8823], [3.6654, -0.0064, -2.4496], [10.9863, -0.0063, 7.3184], [19.5343, 7.3274, 6.1058], [9.7663, 7.3243, -1.2221], [21.9776, 8.5468, 4.8778], [12.2097, 6.1045, -4.89], [13.4334, 4.8903, -2.4339], [10.9863, 4.8903, -2.4338], [9.7613, 7.3179, 1.2185], [19.5293, 7.3179, -6.1024], [12.2097, 8.5468, 0.0061], [12.2098, 6.105, 0.0059], [13.431, 4.882, 2.4421], [10.9885, 4.8816, 2.442], [19.5344, 7.3242, -3.662], [19.534, 7.3276, -1.222], [21.9775, 8.5467, -4.89], [12.2098, 6.1047, 4.8779], [13.4333, 4.8903, 7.3182], [20.7541, 4.8901, -2.4498], [14.6503, 2.4419, 1.2209], [14.6497, 2.442, 3.6634], [17.086, 3.6653, -0.0062], [17.086, 1.2185, -0.0066], [8.5472, 0.0061, -7.3262], [15.873, 0.0059, 2.4419], [14.653, 7.3275, -3.6621], [14.6533, 7.3243, -1.2219], [17.0923, 8.5459, -4.8826], [17.0951, 6.1058, -4.8822], [18.3139, 4.8853, -2.4435], [15.8737, 4.8855, -2.4403], [14.658, 7.3178, 1.2184], [14.6579, 7.318, 3.6653], [17.0952, 8.5459, -0.0017], [17.0921, 6.1057, -0.0015], [18.3145, 4.8779, 2.4421], [15.8728, 4.878, 2.4418], [14.6531, 7.3243, 6.1057], [24.4213, 7.3275, -1.222], [17.0954, 8.5459, 4.8855], [17.0919, 6.1059, 4.8856], [8.5458, 4.8853, -2.4403], [15.8736, 4.8854, 7.3245], [19.5292, 7.3341, 1.2185], [19.5293, 7.3337, 3.6653], [21.9775, 8.5469, 0.0058], [21.9776, 6.105, 0.0061], [13.44, 4.9199, -7.3258], [20.7468, 4.9205, 2.4418], [12.2102, 2.4418, -7.3249]]}}, {"defect": "Si on Mo's site", "stoichiometric": {"effective formation energy, eV": {"r²SCAN": 1.92, "PBEsol": 1.83, "RPBE": 1.71}, "log10 of its share of the sites at 400 °C": {"r²SCAN": -12.6, "PBEsol": -11.9, "RPBE": -11.0}}, "0.2 at.% more Mo": {"effective formation energy, eV": {"r²SCAN": 3.85, "PBEsol": 3.65, "RPBE": 3.42}, "log10 of its share of the sites at 400 °C": {"r²SCAN": -22.5, "PBEsol": -21.1, "RPBE": -19.4}}, "0.2 at.% more Si": {"effective formation energy, eV": {"r²SCAN": 0.0, "PBEsol": 0.0, "RPBE": 0.0}, "log10 of its share of the sites at 400 °C": {"r²SCAN": -2.7, "PBEsol": -2.7, "RPBE": -2.7}}, "r²SCAN relaxation volume": -1.3, "in r²SCAN": {"parts": [{"part": "Si on Mo's site", "neighbours": {"Mo": "2 at 2.36, 1 at 2.89, 1 at 2.91, 1 at 2.92, 1 at 2.96, 1 at 3.02", "Si": "1 at 2.64, 1 at 2.70, 1 at 2.74, 1 at 2.81"}, "Bader charge": 0.07, "Bader volume": 12.9}]}, "structure": {"elements, in order": "Si33Mo95", "positions": [[12.2017, 2.4368, -7.3293], [-0.0014, 0.0214, 0.0156], [7.3333, 2.4413, -2.4553], [4.8842, -0.0021, -4.8842], [7.3299, 2.441, 2.4475], [4.8814, -0.0023, 0.0005], [17.1091, 2.4414, -2.4205], [4.8834, -0.0023, 4.8835], [17.0918, 7.3259, -7.3258], [4.8826, 4.8847, -0.0002], [12.2019, 2.4413, -2.4546], [9.7677, 0.0132, -4.9039], [12.2061, 2.4411, 2.4476], [9.7676, 0.0054, -0.0055], [12.1933, 2.4416, 7.3483], [9.7677, 0.0067, 4.8981], [12.2102, 7.326, -2.4413], [9.7678, 4.8653, -4.908], [12.2114, 7.3259, 2.4421], [9.7677, 4.8802, -0.006], [21.9789, 7.325, -2.4415], [9.7677, 4.8745, 4.8952], [17.1077, 2.4363, 2.4339], [14.6537, -0.0024, 0.0003], [17.0921, 7.325, -2.4415], [14.6511, 4.8839, -4.8845], [17.0919, 7.3238, 2.4416], [14.653, 4.8846, -0.0002], [17.0928, 7.3258, 7.3264], [14.6524, 4.8836, 4.8832], [21.9793, 7.3243, 2.4419], [19.5349, 4.8915, -0.0069], [19.5592, 2.5567, 1.2206], [9.7663, 2.4371, -6.1928], [21.9794, 3.6676, 0.0116], [2.4478, 1.2132, 0.0095], [3.6719, -0.006, 2.4399], [10.9936, -0.0094, -7.3316], [14.6476, 2.4412, 6.1025], [4.8896, 2.4416, -1.2235], [17.095, 3.6661, 4.8715], [7.3258, 1.2145, -4.8946], [8.548, 0.0003, -2.4503], [6.1068, 0.001, -2.4427], [4.8888, 2.4411, 1.2151], [14.653, 2.4408, -6.1041], [7.3255, 3.6602, -0.003], [7.325, 1.2229, -0.0027], [8.5488, -0.0008, 2.4449], [6.1103, 0.0029, 2.4437], [14.6554, 2.4412, -3.6651], [14.6455, 2.4416, -1.2234], [17.0941, 3.6602, -4.8758], [7.3266, 1.2217, 4.8927], [8.5418, -0.0005, 7.3383], [15.8701, 0.0008, -2.4409], [24.4198, 7.3253, 1.221], [14.6511, 7.325, -6.1055], [26.8577, 8.5364, 0.0036], [7.3291, 6.0984, -0.0021], [8.549, 4.8833, 2.4443], [15.8787, 4.8791, -7.324], [9.7678, 2.4402, -3.6917], [9.7676, 2.4419, -1.2336], [12.2084, 3.6663, -4.8954], [12.2095, 1.2146, -4.894], [13.4284, 0.0009, -2.443], [10.9873, 0.0002, -2.4502], [9.7677, 2.4411, 1.2211], [9.7678, 2.4407, 3.6752], [12.21, 3.6603, -0.0029], [12.2104, 1.223, -0.0026], [13.4252, 0.0028, 2.4438], [10.9866, -0.0007, 2.445], [9.7675, 2.4414, 6.1338], [19.5348, 2.434, -1.1342], [12.2093, 3.66, 4.8922], [12.2088, 1.2219, 4.8929], [3.6649, 0.001, -2.4405], [10.9931, -0.0001, 7.3387], [19.5355, 7.3204, 6.1076], [9.7676, 7.3275, -1.2206], [21.9757, 8.5486, 4.8854], [12.2081, 6.1068, -4.8855], [13.4277, 4.8815, -2.4439], [10.9865, 4.8827, -2.451], [9.7676, 7.3206, 1.2268], [19.5356, 7.3174, -6.1028], [12.2132, 8.5366, 0.0039], [12.2063, 6.0984, -0.0021], [13.4249, 4.8792, 2.4438], [10.9867, 4.8832, 2.4443], [19.5356, 7.3284, -3.6615], [19.5355, 7.331, -1.223], [21.9764, 8.5425, -4.8849], [12.2084, 6.1012, 4.8856], [13.434, 4.8818, 7.3277], [20.7613, 4.8827, -2.433], [14.6472, 2.4411, 1.2151], [14.6519, 2.4407, 3.6632], [17.0915, 3.6669, 0.0103], [17.086, 1.213, 0.0076], [8.5411, -0.0108, -7.3309], [15.8634, -0.0056, 2.4396], [14.6514, 7.3252, -3.6629], [14.6508, 7.3254, -1.2202], [17.0947, 8.5427, -4.8846], [17.0949, 6.1013, -4.8824], [18.3096, 4.8828, -2.4331], [15.8692, 4.8817, -2.4402], [14.6514, 7.3252, 1.221], [14.6522, 7.3246, 3.6622], [17.0972, 8.5524, -0.0018], [17.0871, 6.1143, 0.0019], [18.3079, 4.8885, 2.4292], [15.8628, 4.8877, 2.438], [14.6519, 7.3251, 6.1049], [24.4202, 7.3251, -1.2203], [17.0954, 8.5484, 4.885], [17.0954, 6.1064, 4.8822], [8.5488, 4.8825, -2.4512], [15.8756, 4.8814, 7.3239], [19.5355, 7.3327, 1.2271], [19.5356, 7.3315, 3.6659], [21.9738, 8.5526, -0.0019], [21.9842, 6.1147, 0.0022], [13.4408, 4.8885, -7.3294], [20.7632, 4.8883, 2.4291]]}}, {"defect": "Mo on Si's site and Si interstitial, which the Mo interstitial can turn into", "stoichiometric": {"effective formation energy, eV": {"r²SCAN": 7.7, "PBEsol": 7.55, "RPBE": 6.96}, "log10 of its share of the sites at 400 °C": {"r²SCAN": -51.0, "PBEsol": -50.0, "RPBE": -45.5}}, "0.2 at.% more Mo": {"effective formation energy, eV": {"r²SCAN": 7.22, "PBEsol": 7.1, "RPBE": 6.53}, "log10 of its share of the sites at 400 °C": {"r²SCAN": -48.5, "PBEsol": -47.7, "RPBE": -43.4}}, "0.2 at.% more Si": {"effective formation energy, eV": {"r²SCAN": 8.18, "PBEsol": 8.01, "RPBE": 7.39}, "log10 of its share of the sites at 400 °C": {"r²SCAN": -53.5, "PBEsol": -52.2, "RPBE": -47.6}}, "r²SCAN relaxation volume": 26.2, "in r²SCAN": {"parts": [{"part": "Mo on Si's site", "neighbours": {"Si": "1 at 2.42", "Mo": "1 at 2.67, 4 at 2.73, 1 at 2.77, 2 at 2.79, 1 at 2.87, 1 at 2.89, 1 at 2.91"}, "Bader charge": -0.02, "Bader volume": 15.0}, {"part": "Si interstitial", "neighbours": {"Mo": "1 at 2.30, 1 at 2.41, 2 at 2.42, 1 at 2.51, 1 at 2.57, 1 at 2.78, 1 at 2.92", "Si": "1 at 2.37"}, "Bader charge": -0.4, "Bader volume": 12.5}], "dumbbell": "Si and Mo share Mo's site, 2.30 Å apart along about ⟨011⟩.", "the parts' distances from each other, from an antisite's lattice site": [2.33], "other atoms far off any site, with that distance": [["Mo", 1.39]]}, "structure": {"elements, in order": "Si32Mo97", "positions": [[-0.0112, -0.0495, -0.0324], [7.3315, 2.4496, -2.4494], [4.8735, -0.0048, -4.8891], [7.3095, 2.4832, 2.4353], [4.8891, -0.0021, -0.008], [17.0932, 2.4349, -2.4413], [4.8568, 0.0103, 4.8927], [17.0911, 7.3173, -7.327], [4.8624, 4.8943, 0.0051], [12.2156, 2.4307, -2.3962], [9.7711, 0.0056, -4.8943], [12.2084, 2.4635, 2.4532], [9.7652, 0.0211, -0.0066], [12.2147, 2.4104, 7.2576], [9.7692, 0.0762, 4.9112], [12.2103, 7.3662, -2.339], [9.635, 4.7688, -4.6981], [12.2047, 7.308, 2.4531], [9.7662, 4.8905, 0.0287], [21.9722, 7.3129, -2.4421], [9.7798, 4.8911, 4.8585], [17.1065, 2.4607, 2.4425], [14.6419, -0.0063, 0.0119], [17.1278, 7.333, -2.4317], [14.739, 4.8519, -4.8807], [17.0086, 7.3252, 2.4034], [14.6793, 4.8804, 0.0555], [17.1016, 7.322, 7.3202], [14.6525, 4.8806, 4.8694], [22.1127, 7.5373, 2.3112], [19.4491, 4.9043, -0.1422], [10.9783, 4.2958, -8.0205], [19.4457, 2.3389, 1.1441], [9.7601, 2.4566, -6.1086], [22.025, 3.6173, -0.174], [2.4451, 1.1759, -0.0662], [3.6566, -0.0416, 2.4401], [10.9606, -0.0514, -7.3395], [14.6532, 2.4313, 6.0981], [4.8933, 2.434, -1.2353], [17.07, 3.6669, 4.8882], [7.3281, 1.2176, -4.8854], [8.5507, 0.0068, -2.4457], [6.1183, 0.0123, -2.4463], [4.9001, 2.4481, 1.2007], [14.6872, 2.4497, -6.0811], [7.3131, 3.6725, -0.0061], [7.323, 1.2346, -0.0174], [8.4947, 0.1024, 2.4084], [6.0792, 0.0285, 2.4379], [14.6566, 2.4378, -3.6365], [14.657, 2.4294, -1.201], [17.1079, 3.6722, -4.8764], [7.318, 1.2371, 4.8938], [8.5328, -0.0146, 7.3162], [15.864, -0.0069, -2.4285], [24.4384, 7.3286, 1.2181], [14.6891, 7.3402, -6.0692], [26.8535, 8.5367, -0.0093], [7.3141, 6.1035, -0.002], [8.5313, 4.886, 2.4423], [15.8289, 4.8873, -7.3355], [9.7827, 2.4154, -3.6507], [9.7679, 2.4466, -1.2094], [12.2643, 3.65, -4.746], [12.2042, 1.2032, -4.8352], [13.4304, -0.0111, -2.4301], [10.9876, -0.0042, -2.4343], [9.7609, 2.4683, 1.2144], [9.7518, 2.4599, 3.6485], [12.2172, 3.656, 0.0411], [12.2139, 1.2299, 0.0089], [13.4334, 0.0481, 2.4434], [10.9471, 0.0657, 2.4276], [9.77, 2.4526, 6.081], [19.5317, 2.4052, -1.2697], [12.2199, 3.6532, 4.8719], [12.2145, 1.1865, 4.8583], [3.6796, -0.0121, -2.4606], [10.9867, -0.0209, 7.3011], [19.5727, 7.2967, 6.0519], [9.7621, 7.3051, -1.2472], [21.9411, 8.4788, 4.8559], [12.5091, 6.0542, -4.5054], [13.4891, 4.8551, -2.3098], [11.0292, 4.8727, -2.3525], [9.7497, 7.3188, 1.2124], [19.529, 7.3219, -6.1091], [12.2102, 8.5344, 0.0212], [12.2251, 6.0928, 0.0372], [13.4492, 4.8816, 2.4537], [10.9895, 4.889, 2.4453], [19.5387, 7.3302, -3.6737], [19.544, 7.3358, -1.2328], [21.9734, 8.537, -4.8823], [12.2114, 6.0979, 4.8723], [13.4437, 4.8875, 7.2851], [20.769, 4.8807, -2.4854], [14.6664, 2.4419, 1.2306], [14.6677, 2.4401, 3.6647], [17.087, 3.6502, -0.0088], [17.0726, 1.1995, -0.0138], [8.5394, -0.0093, -7.3279], [15.8749, 0.0064, 2.442], [14.7441, 7.3595, -3.6201], [14.673, 7.3272, -1.2007], [17.1146, 8.5552, -4.8858], [17.1071, 6.1163, -4.878], [18.3186, 4.8806, -2.4792], [15.8965, 4.8771, -2.4195], [14.6547, 7.3226, 1.2296], [14.649, 7.3286, 3.6777], [17.0934, 8.5683, -0.007], [17.1002, 6.1138, -0.0055], [18.4117, 4.9249, 2.4237], [15.919, 4.8717, 2.4515], [14.6345, 7.3225, 6.1142], [24.4115, 7.3225, -1.2251], [17.0122, 8.587, 4.9144], [17.059, 6.1384, 4.8972], [8.5478, 4.884, -2.3997], [15.8731, 4.8834, 7.3273], [19.4898, 7.4016, 1.206], [19.2361, 7.642, 3.6206], [21.9679, 8.5583, -0.032], [21.9487, 6.0855, -0.0072], [13.3502, 4.9251, -7.2717], [20.8009, 5.8672, 3.4246], [12.2496, 2.361, -7.3131]]}}, {"defect": "Mo on Si's site and Si interstitial, which the Mo interstitial can turn into", "stoichiometric": {"effective formation energy, eV": {"r²SCAN": 7.72, "PBEsol": 7.56, "RPBE": 7.01}, "log10 of its share of the sites at 400 °C": {"r²SCAN": -51.8, "PBEsol": -50.6, "RPBE": -46.4}}, "0.2 at.% more Mo": {"effective formation energy, eV": {"r²SCAN": 7.24, "PBEsol": 7.11, "RPBE": 6.58}, "log10 of its share of the sites at 400 °C": {"r²SCAN": -49.3, "PBEsol": -48.3, "RPBE": -44.3}}, "0.2 at.% more Si": {"effective formation energy, eV": {"r²SCAN": 8.21, "PBEsol": 8.02, "RPBE": 7.44}, "log10 of its share of the sites at 400 °C": {"r²SCAN": -54.2, "PBEsol": -52.9, "RPBE": -48.5}}, "r²SCAN relaxation volume": 24.9, "in r²SCAN": {"parts": [{"part": "Mo on Si's site", "neighbours": {"Si": "1 at 2.40", "Mo": "3 at 2.76, 3 at 2.78, 3 at 2.80, 3 at 3.01"}, "Bader charge": 0.03, "Bader volume": 15.0}, {"part": "Si interstitial", "neighbours": {"Si": "1 at 2.23", "Mo": "3 at 2.27, 1 at 2.40, 3 at 2.78"}, "Bader charge": 0.04, "Bader volume": 11.1}], "the parts' distances from each other, from an antisite's lattice site": [2.43]}}, {"defect": "Mo interstitial", "stoichiometric": {"effective formation energy, eV": {"r²SCAN": 7.89, "PBEsol": 7.76, "RPBE": 7.24}, "log10 of its share of the sites at 400 °C": {"r²SCAN": -53.5, "PBEsol": -52.5, "RPBE": -48.6}}, "0.2 at.% more Mo": {"effective formation energy, eV": {"r²SCAN": 7.41, "PBEsol": 7.3, "RPBE": 6.81}, "log10 of its share of the sites at 400 °C": {"r²SCAN": -51.0, "PBEsol": -50.2, "RPBE": -46.5}}, "0.2 at.% more Si": {"effective formation energy, eV": {"r²SCAN": 8.37, "PBEsol": 8.21, "RPBE": 7.66}, "log10 of its share of the sites at 400 °C": {"r²SCAN": -56.0, "PBEsol": -54.8, "RPBE": -50.7}}, "r²SCAN relaxation volume": 25.8, "in r²SCAN": {"parts": [{"part": "Mo interstitial", "neighbours": {"Si": "1 at 2.28, 1 at 2.57", "Mo": "3 at 2.32, 3 at 2.84"}, "Bader charge": -0.29, "Bader volume": 14.6}]}}, {"defect": "Si on Mo's site and Mo interstitial, which the Si interstitial can turn into", "stoichiometric": {"effective formation energy, eV": {"r²SCAN": 6.46, "PBEsol": 6.38, "RPBE": 5.88}, "log10 of its share of the sites at 400 °C": {"r²SCAN": -43.9, "PBEsol": -43.3, "RPBE": -39.6}}, "0.2 at.% more Mo": {"effective formation energy, eV": {"r²SCAN": 7.9, "PBEsol": 7.75, "RPBE": 7.16}, "log10 of its share of the sites at 400 °C": {"r²SCAN": -51.4, "PBEsol": -50.2, "RPBE": -45.8}}, "0.2 at.% more Si": {"effective formation energy, eV": {"r²SCAN": 5.02, "PBEsol": 5.01, "RPBE": 4.6}, "log10 of its share of the sites at 400 °C": {"r²SCAN": -36.5, "PBEsol": -36.4, "RPBE": -33.3}}, "r²SCAN relaxation volume": 20.6, "in r²SCAN": {"parts": [{"part": "Si on Mo's site", "neighbours": {"Mo": "1 at 2.29, 1 at 2.39, 1 at 2.41, 1 at 2.50, 1 at 2.52, 1 at 2.82, 1 at 2.85", "Si": "1 at 2.40, 1 at 2.43"}, "Bader charge": -0.35, "Bader volume": 12.4}, {"part": "Mo interstitial", "neighbours": {"Si": "1 at 2.29, 1 at 2.35, 1 at 2.46", "Mo": "2 at 2.37, 1 at 2.69, 1 at 2.78"}, "Bader charge": -0.2, "Bader volume": 14.5}], "the parts' distances from each other, from an antisite's lattice site": [1.41], "other atoms far off any site, with that distance": [["Si", 0.88]]}, "structure": {"elements, in order": "Si33Mo96", "positions": [[12.3421, 2.4604, -7.2535], [-0.0166, -0.0995, -0.0642], [7.3354, 2.4413, -2.4415], [4.887, 0.0064, -4.8866], [7.3474, 2.4537, 2.4322], [4.9354, -0.0322, -0.0037], [17.0972, 2.3991, -2.5374], [4.8859, -0.0074, 4.8832], [17.11, 7.3357, -7.3359], [4.8839, 4.8764, 0.0054], [12.1636, 2.4384, -2.4707], [9.7641, 0.0175, -4.9104], [12.1813, 2.4543, 2.4451], [9.7579, 0.0191, -0.0034], [12.1894, 2.442, 7.3511], [9.7684, 0.0461, 4.9159], [12.2152, 7.3258, -2.4419], [9.804, 4.884, -4.8018], [12.2383, 7.2784, 2.4465], [9.7581, 4.8716, 0.0091], [21.9664, 7.3146, -2.4348], [9.7694, 4.878, 4.8894], [16.8383, 2.2954, 2.6186], [14.6222, -0.0138, -0.007], [17.0962, 7.3192, -2.437], [14.6415, 4.8903, -4.9205], [17.051, 7.4153, 2.4448], [14.5707, 4.9128, -0.0025], [17.0857, 7.3359, 7.3579], [14.6544, 4.8794, 4.8789], [21.9856, 7.3436, 2.4467], [19.6227, 5.0284, -0.1021], [20.1896, 1.8542, 1.2178], [9.8078, 2.4794, -6.182], [21.9997, 3.6491, 0.0115], [2.5635, 1.1655, -0.0454], [3.7074, -0.0388, 2.4453], [11.0499, -0.1035, -7.2869], [14.6409, 2.4411, 6.1122], [4.9105, 2.4374, -1.226], [17.0815, 3.6936, 4.9226], [7.3212, 1.2187, -4.8524], [8.5476, -0.0034, -2.4542], [6.1125, -0.0121, -2.4457], [4.9162, 2.434, 1.2065], [14.6857, 2.4372, -6.1104], [7.3288, 3.6569, -0.0025], [7.3314, 1.214, -0.0105], [8.5627, 0.0231, 2.4557], [6.1277, 0.0147, 2.4466], [14.6343, 2.4345, -3.687], [14.5414, 2.4108, -1.2755], [17.0884, 3.6766, -4.899], [7.3258, 1.2292, 4.8762], [8.5374, -0.0035, 7.3348], [15.8484, -0.0078, -2.4491], [24.4153, 7.3239, 1.2191], [14.6558, 7.3301, -6.1104], [26.8493, 8.5419, 0.0081], [7.324, 6.0985, 0.0032], [8.5566, 4.8871, 2.4421], [15.8864, 4.8888, -7.3308], [9.7632, 2.4335, -3.7037], [9.7582, 2.4425, -1.2344], [12.2173, 3.67, -4.89], [12.2185, 1.2061, -4.885], [13.4116, -0.0142, -2.4521], [10.9783, -0.0023, -2.458], [9.7664, 2.4458, 1.221], [9.7672, 2.4528, 3.6821], [12.1846, 3.6495, -0.0164], [12.1781, 1.2119, -0.0074], [13.4154, 0.0027, 2.4476], [10.9952, 0.0325, 2.4497], [9.7753, 2.4497, 6.1519], [19.4878, 2.4235, -1.1149], [12.2043, 3.6638, 4.9046], [12.202, 1.229, 4.9036], [3.6783, -0.0104, -2.4499], [11.0006, -0.0049, 7.3314], [19.5425, 7.3443, 6.1294], [9.7718, 7.3034, -1.2131], [21.9882, 8.5642, 4.8941], [12.2154, 6.1263, -4.8808], [13.4099, 4.8882, -2.4622], [10.9792, 4.8855, -2.4354], [9.7725, 7.313, 1.2357], [19.5384, 7.313, -6.0968], [12.2455, 8.5053, -0.0031], [12.1974, 6.0846, -0.0047], [13.4608, 4.8622, 2.4465], [10.9976, 4.8847, 2.4518], [19.5352, 7.3301, -3.662], [19.5336, 7.3529, -1.2168], [21.9871, 8.5308, -4.8753], [12.2164, 6.0967, 4.8923], [13.4292, 4.8773, 7.3367], [20.7514, 4.8775, -2.4403], [14.5704, 2.4256, 1.1737], [14.5823, 2.438, 3.6718], [16.7791, 3.6343, -0.3348], [16.9992, 1.2081, -0.0615], [8.5603, 0.0546, -7.3649], [15.8523, -0.0447, 2.4314], [14.6551, 7.3379, -3.676], [14.6634, 7.3163, -1.2357], [17.1016, 8.5463, -4.8986], [17.0972, 6.116, -4.9108], [18.2777, 4.8952, -2.4791], [15.8272, 4.916, -2.5378], [14.6666, 7.3085, 1.2206], [14.6568, 7.3107, 3.6771], [17.1151, 8.5205, -0.0029], [17.1104, 6.0534, 0.0345], [18.3735, 5.2493, 2.7285], [15.9348, 4.8535, 2.41], [14.6372, 7.3215, 6.1153], [24.4106, 7.3208, -1.2176], [17.0918, 8.5642, 4.9029], [17.0654, 6.1418, 4.9678], [8.5358, 4.8896, -2.4309], [15.862, 4.8809, 7.3461], [19.5481, 7.3923, 1.2615], [19.5742, 7.4393, 3.7171], [21.9681, 8.5523, -0.0049], [21.9937, 6.1091, 0.0127], [13.4435, 4.8917, -7.3367], [20.7743, 4.9497, 2.4788], [18.4669, 3.3647, 1.2967]]}}], "run_times": ["r²SCAN relaxation of the crystal, and its stresses in each functional, in our DFT code (8 atoms): 29 s on 16 vCPUs (AMD EPYC).", "r²SCAN relaxation in our DFT code (128 atoms): 15 s on 16 vCPUs (AMD EPYC).", "r²SCAN single point, with a search for lower electronic states, in our DFT code, 9 runs (127 to 129 atoms): 24 to 33 s each on one H200.", "PBEsol single point, with a search for lower electronic states, in our DFT code, 9 runs (127 to 129 atoms): 14 to 26 s each on one H200.", "RPBE single point, with a search for lower electronic states, in our DFT code, 9 runs (127 to 129 atoms): 16 to 23 s each on one H200.", "r²SCAN vibrations in our DFT code, 7 runs (127 to 129 atoms): 13 to 1,418 s each on one H200.", "search for forms on a learned potential, 6 runs (127 to 129 atoms): 30 to 229 s each on 16 vCPUs (AMD EPYC, Intel Xeon).", "r²SCAN single points on proposed structures in our DFT code, 6 runs (127 to 129 atoms): 7 to 12 s each on one H200.", "r²SCAN relaxation in our DFT code, 9 runs (127 to 129 atoms): 12 to 15 s each on one H200.", "r²SCAN vibrations, for some of the atoms, in our DFT code, 5 runs (129 atoms): 9,622 to 19,608 s each on 16 vCPUs (Intel Xeon).", "r²SCAN vibrations, for some of the atoms, in our DFT code, 4 runs (129 atoms): 174 to 193 s each on one H100."]}